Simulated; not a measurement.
{"property": "ideal biaxial strength", "host": "NbN", "host_structure": "rock-salt", "load": "biaxial tension in (1 1 0)", "series": ["Ideal strengths of rock-salt NbN", "The ideal strength of rock-salt crystals in biaxial tension in (1 1 0)"], "definition": "The crystal is stretched equally along x and y, in (1 1 0), as in a strained film. It is free along the normal, and its atoms relax. The stress is the mean of xx and yy. The x axis is along [0 0 1]. The ideal strength is the first peak of the true stress against the engineering strain, along a path that keeps the cell's periodicity and the symmetry that the load leaves. It is an upper bound for a crystal with no defects, and real ones usually fail far below it.", "method": "r²SCAN, PBEsol and RPBE each relaxed the crystal and followed its own path, in VASP 6.6.1 (a patched build), in a cell of 2 atoms with 6,859 k-points and Methfessel–Paxton smearing of 0.2 eV. All values are from plane waves to 600 eV and the PAW datasets Nb_sv_GW and N_GW_new. Stresses were corrected for the basis's Pulay stress. An optimiser of ours relaxed whatever the load's symmetry leaves free, until what was left should change the stress by about 1% or 0.02 GPa, though a point, even the peak, can be some 6% high where the crystal is about to give way. The highest point was then nudged, within that symmetry, and relaxed again more tightly. A fall of under 2% or 0.12 GPa isn't counted as a peak. The peak is the highest calculated point, so its strain can be off by half a step, and its stress can be about 2% low. The runs had no spin, and at the highest stress a start from parallel moments found no lower state. There is no spin–orbit coupling, zero-point motion or temperature.", "known_errors": "Values of this sort haven't been checked against measurements. In a sample of cases, a finer k-mesh with less smearing moved most peaks by under 1%, but several metals' by up to 7%. Where a curve pauses, the mesh can also decide whether that pause counts as the first peak, and so change the value severalfold. Single points in a second code, our DFT code, on the same structures gave most peak stresses within 2%, and all over 1 GPa within 6%. A metal's first slope is less certain than its peak. ", "doubts": ["Some of these results are doubtful; see the notes after them."], "peak_stress_GPa": {"r2SCAN": 58.5, "PBEsol": 59.1, "RPBE": 51.9}, "agreement": "The methods span 7.2 GPa, or 13% of their mean size.", "strain_at_the_peak_percent": {"r2SCAN": 26.0, "PBEsol": 26.0, "RPBE": 26.0}, "how_the_path_ends": {"r2SCAN, PBEsol and RPBE": "The stress passes through a smooth peak."}, "earlier_instability": "Whether a distortion that the path forbids sets in earlier wasn't tested.", "peak_stress_over_modulus_under_this_load_r2SCAN": 0.123, "unstrained_crystal": {"space_group": "Fm-3m (225)", "conventional_cell_to_which_the_indices_refer": {"r2SCAN": {"a_ang": 4.411}, "PBEsol": {"a_ang": 4.381}, "RPBE": {"a_ang": 4.442}}, "modulus_under_this_load_from_the_elastic_constants_r2SCAN_GPa": 477, "the_same_from_a_parabola_through_the_path's_first_three_points_r2SCAN_GPa": 469, "structure_r2SCAN": {"cell_ang": [[2.206, -1.56, 1.56], [2.206, 1.56, 1.56], [0.0, 0.0, 3.119]], "atoms_ang": ["Nb 0.000 0.000 0.000", "N 2.206 0.000 3.119"]}}, "path_r2SCAN": {"columns": ["strain_percent", "stress_GPa", "energy_meV_per_atom", "volume_change_percent", "strain_along_z_percent", "the_Nb–N_bond_that_stretches_most_ang"], "rows": ["0.0 | 0.0 | 0.0 | 0.0 | 0.0 | 2.206", "0.8 | 3.78 | 2.0 | 0.8 | -0.8 | 2.223", "2.0 | 9.51 | 12.7 | 2.2 | -1.8 | 2.25", "4.0 | 17.8 | 49.8 | 4.5 | -3.4 | 2.294", "6.0 | 23.7 | 106.1 | 6.6 | -5.2 | 2.338", "7.0 | 25.8 | 139.5 | 7.5 | -6.1 | 2.36", "7.5 | 26.2 | 157.0 | 7.8 | -6.7 | 2.371", "8.0 | 26.4 | 174.7 | 8.1 | -7.3 | 2.382", "10.0 | 29.7 | 248.3 | 10.0 | -9.1 | 2.426", "12.0 | 34.8 | 334.8 | 12.6 | -10.3 | 2.47", "14.0 | 40.2 | 436.2 | 15.6 | -11.1 | 2.514", "16.0 | 45.1 | 552.9 | 18.8 | -11.7 | 2.558", "18.0 | 49.2 | 683.4 | 22.3 | -12.2 | 2.603", "20.0 | 52.7 | 826.0 | 25.9 | -12.6 | 2.647", "22.0 | 55.5 | 979.3 | 29.6 | -12.9 | 2.691", "24.0 | 57.6 | 1141.6 | 33.6 | -13.1 | 2.735", "26.0 | 58.5 | 1310.3 | 37.1 | -13.6 | 2.779", "28.0 | 58.3 | 1481.4 | 40.5 | -14.3 | 2.823", "30.0 | 57.9 | 1653.1 | 43.8 | -14.9 | 2.867", "32.0 | 57.3 | 1824.7 | 47.3 | -15.5 | 2.911"]}, "path_PBEsol_strain_percent_and_stress_GPa": "0.0 0.02; 0.8 4.0; 2.0 9.99; 4.0 18.6; 6.0 24.9; 8.0 29.0; 10.0 31.4; 12.0 36.5; 14.0 41.6; 16.0 46.6; 18.0 50.7; 20.0 54.1; 22.0 56.8; 24.0 58.6; 26.0 59.1; 28.0 59.0; 30.0 58.7; 32.0 57.9", "path_RPBE_strain_percent_and_stress_GPa": "0.0 0.0; 0.8 3.46; 2.0 8.69; 4.0 16.2; 6.0 21.7; 8.0 24.9; 10.0 27.4; 12.0 31.9; 14.0 36.5; 16.0 40.9; 18.0 44.5; 20.0 47.4; 22.0 49.8; 24.0 51.4; 26.0 51.9; 28.0 51.7; 30.0 51.3; 32.0 50.7", "at_the_highest_stress_r2SCAN": {"space_group": "Immm (71)", "stresses_xx_yy_zz_yz_xz_xy_GPa_tension_positive": [43.8, 73.1, 0.0, 0.0, 0.0, 0.0], "bonds_in_the_cell_with_their_lengths_unstrained_and_here_ang": ["2 Nb–N: 2.21 to 2.78", "4 Nb–N: 2.21 to 2.38"], "structure": {"cell_ang": [[2.779, -1.965, 1.347], [2.779, 1.965, 1.347], [0.0, 0.0, 2.694]], "atoms_ang": ["Nb 0.000 0.000 0.000", "N 2.779 0.000 2.694"]}}, "notes_on_the_results": {"doubts": ["In r²SCAN this structure is unstable, or nearly so, even with no load: its lowest phonon is 10.63i THz at q = (1, 0, 0), and its stiffness's least eigenvalue 65 GPa. So the values are those of a crystal that may distort only as far as its cell and symmetry allow."]}, "run_times": ["r²SCAN relaxation of the crystal, in VASP (2 atoms): 236 s on 16 vCPUs (AMD EPYC).", "r²SCAN relaxations along the path, in VASP, 2 runs (2 atoms): 931 to 1,247 s each on 16 vCPUs (AMD EPYC, Intel Xeon).", "r²SCAN single point at the peak, and a trial of moments, in VASP (2 atoms): 280 s on 16 vCPUs (AMD EPYC).", "r²SCAN phonons and stiffness of the unstrained crystal, in VASP (32 atoms): 1,717 s on 32 vCPUs (AMD EPYC).", "PBEsol relaxation of the crystal, in VASP (2 atoms): 28 s on 16 vCPUs (Intel Xeon).", "PBEsol relaxations along the path, in VASP (2 atoms): 1,142 s on 16 vCPUs (Intel Xeon).", "RPBE relaxation of the crystal, in VASP (2 atoms): 28 s on 16 vCPUs (AMD EPYC).", "RPBE relaxations along the path, in VASP (2 atoms): 740 s on 16 vCPUs (AMD EPYC)."]}